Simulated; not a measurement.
{"title": "F dissolved in PtAl₂, between its sites and at its vacancies", "series": ["F in intermetallic compounds, at vacancies", "F in intermetallic compounds, between the sites", "Light impurities in PtAl₂, at Al vacancies", "Light impurities in PtAl₂, at Pt vacancies", "Light impurities in PtAl₂, between the sites"], "method": "Plane-wave PAW DFT in VASP 6.6.1, in a neutral periodic cell of the ideal crystal, of fixed size, with no spin–orbit coupling. The supercells have no spin, though PBEsol tested the guest's main structures for a moment. The learned potentials PET-OMat-S 1.0 and PET-MAD-S 1.6 proposed structures and shaped the optimiser's steps, and give none of the values. r²SCAN relaxed them with quicker settings: a coarse 2×2×2 k-mesh, a smearing of 0.2 eV, a cutoff of 400 eV, and softer PAW datasets, some with fewer semicore shells. Those also gave the guest's force constants, by central differences with the host held still. Its final energies are single points at 500 eV, with the recommended or harder datasets, on a 5×5×5 mesh in the coarse mesh's density (Harris's energy), extrapolated from a smearing of 0.1 eV to none. For those each structure was given any symmetry that it had within 0.1 Å, and stretched to those datasets' lattice, which was relaxed at 800 eV. r²SCAN+rVV10, PBEsol and RPBE gave single points at those structures on the coarse mesh, stretched to each one's own lattice (for r²SCAN+rVV10 only to first order, by the pressure), and take r²SCAN's correction for the mesh and its force constants. Each relaxed its own gases and elements.", "search": "Each potential relaxed the guest from starts all over the crystal and within 2.8 Å of each vacancy, and shook the lowest forms. Forms with a neighbour of another element in the vacancy, and the guest at that neighbour's site, were also sought. r²SCAN screened the unlike low ones by single points, and relaxed the likeliest. A lower form can be missed, and the guest meets no other defect or guest. Twenty random cases were searched again, harder and from another seed but with the same potentials. They gave no lower interstitial, and one trap that was 0.04 eV lower. ", "definitions": "A solution energy is that of putting one guest atom in the crystal, in the lowest form found, and is positive where that costs energy. It's static unless it has the zero-point energies, of the guest and the gas alone. At a vacancy the guest may take the empty site or lie beside it, and the removed atom joins its own pure element (face-centred cubic Al; face-centred cubic Pt), so those energies are lower in a crystal that is poor in that element, and the sites are not for one equilibrium. A binding energy is that gained when an interstitial guest meets a vacancy that is already there. A solubility is the guests per host atom in equilibrium with 1 bar of each named gas, for an ideal gas and guests that don't meet. Above about −2 it only says how far the guest's activity must fall for the solution to be dilute, and any compound that the guest forms with the host would cap it. Values at a temperature count the guest's own harmonic vibrations and its equivalent places, but not the host's vibrations, expansion, melting or changes of phase, which can be worth a decade or two. A relaxation volume is the defect's swelling of the crystal at a fixed shape: the rise in the cell's pressure times its volume, over the bulk modulus for an even scaling of the perfect crystal. A free crystal's can differ much where the crystal is anisotropic or its atoms shift under pressure, and a small one even in sign. The strain energy is roughly what the even swelling would release, and hasn't been taken off.", "known_errors": "We found no sound measurement for this sort of guest and host, so these values are unchecked. In tests, a still finer mesh moved solution and binding energies by up to 0.07 eV (6%) in eight cases, harder datasets at 600 eV by up to 0.04 eV (1%) in six, and a self-consistent density moved five solution energies by up to 0.03 eV (1%). Seventeen metals' vacancies were within 3% of a second program's. The fine mesh's own correction can be 0.6 eV (20 to 60%), so the other methods, which borrow it, aren't wholly independent. The cell's size wasn't tested. Relaxation volumes come from the coarse mesh, and were up to 12% off for five interstitials, and probably about 20% for copper's vacancy, though one doubtful test gave 50%.", "doubts": ["Some of these results are doubtful; see the notes after them."], "host": {"name": "PtAl₂", "structure": "fluorite", "space_group": "Fm-3m (225)", "r²SCAN lattice constants, Å": [5.902, 5.902, 5.902], "r²SCAN bulk modulus, under a uniform stretch with no relaxation, GPa": 143, "supercell": "96 sites, about 12 Å or more from their images", "formation energy, eV per atom": {"r²SCAN": -0.98, "r²SCAN+rVV10": -0.95, "PBEsol": -0.87, "RPBE": -0.89}, "r²SCAN mean Bader charges, e": {"Pt": -3.83, "Al": 1.91}}, "forms": {"as an interstitial": {"solution energy, eV": {"from F₂ gas": {"static": {"r²SCAN": -2.41, "r²SCAN+rVV10": -2.46, "PBEsol": -2.19, "RPBE": -1.84}, "with zero-point energies": {"r²SCAN": -2.39, "r²SCAN+rVV10": -2.44, "PBEsol": -2.18, "RPBE": -1.82}}, "from HF, leaving H₂": {"static": {"r²SCAN": 0.42, "r²SCAN+rVV10": 0.36, "PBEsol": 0.61, "RPBE": 0.86}, "with zero-point energies": {"r²SCAN": 0.35, "r²SCAN+rVV10": 0.3, "PBEsol": 0.54, "RPBE": 0.8}}}, "agreement": "r²SCAN, r²SCAN+rVV10, PBEsol and RPBE put the static solution energy from F₂ gas from -2.46 to -1.84 eV, a spread of 26% of r²SCAN's value.", "log₁₀ of the solubility in this form": {"under F₂": {"100 °C": {"r²SCAN": 29.1, "r²SCAN+rVV10": 29.8, "PBEsol": 26.3, "RPBE": 21.5}, "400 °C": {"r²SCAN": 14.8, "r²SCAN+rVV10": 15.2, "PBEsol": 13.2, "RPBE": 10.5}, "800 °C": {"r²SCAN": 8.2, "r²SCAN+rVV10": 8.5, "PBEsol": 7.2, "RPBE": 5.5}}, "under HF and H₂": {"100 °C": {"r²SCAN": -8.3, "r²SCAN+rVV10": -7.5, "PBEsol": -10.8, "RPBE": -14.3}, "400 °C": {"r²SCAN": -6.1, "r²SCAN+rVV10": -5.7, "PBEsol": -7.5, "RPBE": -9.4}, "800 °C": {"r²SCAN": -5.0, "r²SCAN+rVV10": -4.7, "PBEsol": -5.9, "RPBE": -7.1}}}, "r²SCAN's lowest form": {"form": "The guest lies 1.15 Å from the nearest site, which is one of Pt. Site with no atom of its own within 0.7 Å: Pt (1.2 Å from the guest). An atom of Pt (3.7 Å from the guest) lies off the sites, or shares one.", "guest's nearest atoms' distances, Å": {"Al": [1.88, 1.88]}, "guest's Bader charge, e": -1.0, "guest's Bader volume, Å³": 14.2, "quanta of the guest's vibrations, meV": [20, 37, 39], "relaxation volume, Å³": 11.5, "strain energy of the fixed cell, eV": 0.04, "atoms around the guest (x y z from it, Å)": "Al -0.81 0.77 1.51; Al -0.81 0.77 -1.51; Al 2.43 0.80 1.63; Al 2.43 0.80 -1.63; Al -0.83 -2.44 1.62; Al -0.83 -2.44 -1.62; Pt -2.24 2.20 0.00; Pt 0.77 2.10 -2.92"}}, "at the Al vacancy": {"lone vacancy's formation energy, eV": {"r²SCAN": 2.42, "r²SCAN+rVV10": 2.49, "PBEsol": 2.45, "RPBE": 2.06}, "solution energy, with the making of the vacancy, eV": {"from F₂ gas": {"static": {"r²SCAN": -0.37, "r²SCAN+rVV10": -0.4, "PBEsol": -0.18, "RPBE": -0.15}, "with zero-point energies": {"r²SCAN": -0.35, "r²SCAN+rVV10": -0.39, "PBEsol": -0.16, "RPBE": -0.13}}, "from HF, leaving H₂": {"static": {"r²SCAN": 2.46, "r²SCAN+rVV10": 2.42, "PBEsol": 2.62, "RPBE": 2.55}, "with zero-point energies": {"r²SCAN": 2.39, "r²SCAN+rVV10": 2.35, "PBEsol": 2.56, "RPBE": 2.49}}}, "binding energy, eV": {"static": {"r²SCAN": 0.38, "r²SCAN+rVV10": 0.44, "PBEsol": 0.44, "RPBE": 0.37}, "with zero-point energies": {"r²SCAN": 0.38, "r²SCAN+rVV10": 0.43, "PBEsol": 0.44, "RPBE": 0.36}}, "agreement": "r²SCAN, r²SCAN+rVV10, PBEsol and RPBE put the static binding energy from 0.37 to 0.44 eV, a spread of 18% of r²SCAN's value.", "log₁₀ of the vacancies per host atom that would trap half of the guests": {"100 °C": {"r²SCAN": -5.3, "r²SCAN+rVV10": -6.1, "PBEsol": -6.1, "RPBE": -5.1}, "400 °C": {"r²SCAN": -3.0, "r²SCAN+rVV10": -3.4, "PBEsol": -3.5, "RPBE": -2.9}, "800 °C": {"r²SCAN": -1.9, "r²SCAN+rVV10": -2.2, "PBEsol": -2.2, "RPBE": -1.9}}, "in r²SCAN": {"form": "The guest lies 1.32 Å from the nearest site, which is one of Pt. Site with no atom of its own within 0.7 Å: Pt (1.3 Å from the guest). An atom of Pt (3.2 Å from the guest) stands on a site of Al.", "guest's nearest atoms' distances, Å": {"Al": [1.83, 1.87]}, "guest's Bader charge, e": -1.0, "guest's Bader volume, Å³": 13.0, "quanta of the guest's vibrations, meV": [16, 39, 47], "relaxation volume, Å³": -1.2, "strain energy of the fixed cell, eV": 0.0, "atoms around the guest (x y z from it, Å)": "Al 0.75 0.75 1.49; Al 0.68 0.68 -1.60; Al -2.43 0.42 -1.57; Al 0.42 -2.43 -1.57; Al -2.54 0.65 1.49; Al 0.65 -2.54 1.49; Pt 2.15 2.15 -0.10; Pt -2.07 -2.07 -1.25"}}, "at the Pt vacancy": {"lone vacancy's formation energy, eV": {"r²SCAN": 3.88, "r²SCAN+rVV10": 3.85, "PBEsol": 3.54, "RPBE": 3.51}, "solution energy, with the making of the vacancy, eV": {"from F₂ gas": {"static": {"r²SCAN": -0.33, "r²SCAN+rVV10": -0.37, "PBEsol": -0.22, "RPBE": -0.03}, "with zero-point energies": {"r²SCAN": -0.32, "r²SCAN+rVV10": -0.36, "PBEsol": -0.21, "RPBE": -0.01}}, "from HF, leaving H₂": {"static": {"r²SCAN": 2.49, "r²SCAN+rVV10": 2.45, "PBEsol": 2.58, "RPBE": 2.67}, "with zero-point energies": {"r²SCAN": 2.42, "r²SCAN+rVV10": 2.38, "PBEsol": 2.51, "RPBE": 2.61}}}, "binding energy, eV": {"static": {"r²SCAN": 1.8, "r²SCAN+rVV10": 1.77, "PBEsol": 1.57, "RPBE": 1.7}, "with zero-point energies": {"r²SCAN": 1.81, "r²SCAN+rVV10": 1.77, "PBEsol": 1.57, "RPBE": 1.7}}, "agreement": "r²SCAN, r²SCAN+rVV10, PBEsol and RPBE put the static binding energy from 1.57 to 1.80 eV, a spread of 13% of r²SCAN's value.", "log₁₀ of the vacancies per host atom that would trap half of the guests": {"100 °C": {"r²SCAN": -24.6, "r²SCAN+rVV10": -24.1, "PBEsol": -21.5, "RPBE": -23.2}, "400 °C": {"r²SCAN": -13.7, "r²SCAN+rVV10": -13.5, "PBEsol": -12.0, "RPBE": -13.0}, "800 °C": {"r²SCAN": -8.7, "r²SCAN+rVV10": -8.5, "PBEsol": -7.6, "RPBE": -8.2}}, "in r²SCAN": {"form": "The guest lies 1.15 Å from the nearest site, which is one of Pt. Site with no atom of its own within 0.7 Å: Pt (1.2 Å from the guest).", "guest's nearest atoms' distances, Å": {"Al": [1.88, 1.88]}, "guest's Bader charge, e": -1.01, "guest's Bader volume, Å³": 14.1, "quanta of the guest's vibrations, meV": [18, 37, 38], "relaxation volume, Å³": 6.3, "strain energy of the fixed cell, eV": 0.01, "atoms around the guest (x y z from it, Å)": "Al -0.78 -0.78 -1.52; Al -0.78 -0.78 1.52; Al -0.78 2.44 -1.60; Al 2.44 -0.78 -1.60; Al -0.78 2.44 1.60; Al 2.44 -0.78 1.60; Pt -2.22 -2.22 0.00; Al 2.34 2.34 -1.51"}}}, "notes_on_the_results": {"doubts": ["In the lowest interstitial at least one of the host's atoms has left its own site, which may take a high barrier. The values assume that such an atom stays near, though it may go off altogether and leave the guest with a vacancy. By the quicker settings, the guest in the undisturbed crystal lies about 0.6 eV higher, and would have a higher solution energy, a stronger binding to vacancies and perhaps a lower barrier, by up to that much."]}, "run_times": ["a perfect crystal, relaxed in r²SCAN in VASP, 4 runs (1 to 3 atoms): 50 to 246 s each on 32 vCPUs (AMD EPYC).", "a perfect crystal, relaxed in PBEsol in VASP, 3 runs (1 to 3 atoms): 27 to 56 s each on 32 vCPUs (AMD EPYC).", "a perfect crystal, relaxed in RPBE in VASP, 3 runs (1 to 3 atoms): 27 to 145 s each on 32 vCPUs (AMD EPYC).", "a perfect crystal, relaxed in r²SCAN+rVV10 in VASP, 3 runs (1 to 3 atoms): 52 to 120 s each on 32 vCPUs (AMD EPYC).", "a reference gas, relaxed in r²SCAN in VASP, with its vibrations, 3 runs (2 atoms): 197 to 355 s each on 16 vCPUs (AMD EPYC, Intel Xeon).", "a reference gas, relaxed in PBEsol in VASP, with its vibrations, 3 runs (2 atoms): 142 to 195 s each on 16 vCPUs (AMD EPYC, Intel Xeon).", "a reference gas, relaxed in RPBE in VASP, with its vibrations, 3 runs (2 atoms): 90 to 153 s each on 16 vCPUs (AMD EPYC).", "a reference gas, relaxed in r²SCAN+rVV10 in VASP, with its vibrations, 3 runs (2 atoms): 550 to 829 s each on 16 vCPUs (AMD EPYC).", "single points in r²SCAN and r²SCAN+rVV10 in VASP, with Bader charges by critic2, and r²SCAN's levels on the fine mesh, 7 runs (95 to 97 atoms): 759 to 2,669 s each on 32 vCPUs (AMD EPYC, Intel Xeon).", "a PBEsol single point in VASP, on the coarse mesh, 7 runs (95 to 97 atoms): 225 to 428 s each on 16 vCPUs (AMD EPYC).", "a RPBE single point in VASP, on the coarse mesh, 7 runs (95 to 97 atoms): 289 to 511 s each on 16 vCPUs (AMD EPYC, Intel Xeon).", "a search for forms and paths with the learned potential PET-OMat-S 1.0, which only proposes structures (97 atoms): 1,070 s on 8 vCPUs (AMD EPYC).", "a search for forms and paths with the learned potential PET-MAD-S 1.6, which only proposes structures (97 atoms): 659 s on 8 vCPUs (AMD EPYC).", "the choice of the next runs, with any further paths from the learned potential PET-OMat-S 1.0, 20 runs: 2 to 97 s each on 4 vCPUs (AMD EPYC, Intel Xeon).", "a r²SCAN single point in VASP, to screen a proposed structure, 64 runs (96 to 97 atoms): 175 to 557 s each on 16 vCPUs (AMD EPYC, Intel Xeon).", "a r²SCAN relaxation in VASP, with the guest's force constants, 7 runs (96 to 97 atoms): 950 to 4,087 s each on 32 vCPUs (AMD EPYC, Intel Xeon).", "a r²SCAN search for a saddle in VASP, with the guest's force constants and a descent to its ends, 7 runs (97 atoms): 831 to 4,264 s each on 32 vCPUs (AMD EPYC, Intel Xeon).", "a r²SCAN search for a saddle in VASP, from an elastic band, with the guest's force constants and a descent to its ends, 6 runs (97 atoms): 1,880 to 5,998 s each on 32 vCPUs (AMD EPYC, Intel Xeon).", "PBEsol single points in VASP, with and without spin, 4 runs (96 to 97 atoms): 541 to 1,178 s each on 16 vCPUs (AMD EPYC, Intel Xeon).", "a search for single sites' forms with the learned potential PET-MAD-S 1.6, which only proposes structures, 2 runs (95 atoms): 492 to 500 s each on 4 vCPUs (AMD EPYC).", "a search for single sites' forms with the learned potential PET-OMat-S 1.0, which only proposes structures, 2 runs (95 atoms): 286 to 369 s each on 4 vCPUs (AMD EPYC).", "a r²SCAN relaxation in VASP, 2 runs (95 atoms): 400 to 449 s each on 32 vCPUs (AMD EPYC).", "a search for the guest's forms at a vacancy with the learned potential PET-OMat-S 1.0, which only proposes structures, 4 runs (96 atoms): 93 to 186 s each on 8 vCPUs (AMD EPYC, Intel Xeon).", "a search for the guest's forms at a vacancy with the learned potential PET-MAD-S 1.6, which only proposes structures, 2 runs (96 atoms): 201 to 222 s each on 8 vCPUs (AMD EPYC)."]}